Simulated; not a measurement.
{"formula": "FrCu3O2", "space_group": "P-3m1", "property": "Bader charges", "method": {"name": "r²SCAN, with Bader's analysis of the density", "program": "our DFT code", "known_error": "In our tests on over 100 crystals, our DFT code's and VASP's mean charges of an element differed by 0.01 e in the median, and by about 0.3 e at most, in perchlorates, where our DFT code's match a calculation with all the electrons."}, "notes": ["A Bader charge is not an oxidation state: in a salt it's usually smaller, and in an alloy it also counts how the atoms share the space.", "Our own script averages the atoms' charges, and gives any maximum of the density on a bond between two like atoms of a non-metal or metalloid to those atoms.", "The values leave out spin–orbit coupling.", "The remaining notes are on the crystal's structure and ground state.", "Nearly all the compounds of Fr from which the hull is built are copies of like elements' compounds, so a missing competing phase is likelier than usual.", "r²SCAN puts Cu's and Ag's filled d levels too high, so such a compound's gap is typically 0.8 to 1.5 eV too narrow, and can close."], "values": {"mean_charges_e": {"Fr": 0.84, "Cu": 0.47, "O": -1.12}, "mean_basin_volumes_Å3": {"Fr": 43.1, "Cu": 18.6, "O": 15.7}}, "structure": {"cell": {"a": 5.133, "c": 5.705}, "sites": [["Fr", "1a", 0, 0, 0], ["Cu", "3f", 0.5, 0, 0.5], ["O", "2d", "1/3", "2/3", 0.3106]], "relaxed_in": "r²SCAN", "starting_structure": "a guess, made by putting other elements into another crystal's structure, with its cell estimated from like compounds, by learned potentials and a fit to DFT's volumes"}, "ground_state": {"method": "r²SCAN", "program": "our DFT code", "energy_above_hull_meV_per_atom": 0, "magnetic_order": "none"}, "run_times": {"this_property": ["Our DFT code, r²SCAN single point with Bader charges (6 atoms, 448 k-points): 27 s on 4 vCPUs (Intel Xeon)."]}}